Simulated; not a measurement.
{"formula": "Sc2InSi", "space_group": "Amm2", "property": "plasma frequency and Fermi velocity", "method": {"name": "r²SCAN", "program": "The DFT code and BoltzTraP2 26.3.1", "known_error": "In our tests on 28 metals, its plasma frequencies missed the measured ones by 13% in the median and were mostly too high, most of all in the magnets Fe and FeSn, at 1.7 and 2.6 times the measured."}, "notes": ["BoltzTraP2 interpolated the bands from 399 irreducible k-points. The sums over the Fermi surface are at 300 K, without spin–orbit coupling. The plasma frequency is Drude's, unscreened. All electrons are taken to have one mean free path λ, which isn't calculated. Correlations that make electrons heavier are left out."], "structure": {"cell": {"a": 3.925, "b": 4.151, "c": 10.41}, "sites": [["Sc", "2a", 0, 0, 0], ["Sc", "2b", 0.5, 0, 0.2765], ["In", "2a", 0, 0, 0.7188], ["Si", "2b", 0.5, 0, 0.5448]], "relaxed_in": "r²SCAN", "starting_structure": "a guess, made by putting other elements into a known structure and scaling its cell"}, "values": {"plasma_frequency_eV": 3.56, "rms_fermi_velocity_1e5_m_per_s": 3.91, "resistivity_times_mean_free_path_1e-16_ohm_m2": 15.8, "lowest_plasma_frequency_eV": 2.35, "highest_plasma_frequency_eV": 4.77, "resistivity_times_mean_free_path_along_best_axis_1e-16_ohm_m2": 8.76, "resistivity_times_mean_free_path_along_worst_axis_1e-16_ohm_m2": 35.2}, "ground_state": {"method": "r²SCAN", "program": "dft", "energy_above_hull_meV_per_atom": 131, "magnetic_order": "none"}, "notes_on_the_results": {"notes": ["The plasma frequency is 4.77 eV along a, 3.12 along c and 2.35 along b, with a root mean square of 3.56. On their own k-mesh, these sums have 0.67 states per eV and atom at the Fermi level.", "The resistivity times λ is 8.76 × 10⁻¹⁶ Ω m² along a, 21.3 along c and 35.2 along b, with a harmonic mean of 15.8."]}, "run_times": {"this_property": ["r²SCAN single point with band energies, 3 runs (4 atoms, 576 k-points): from 15 s (bands at 399 k-points) to 19 s (bands at 320 k-points) on 4 vCPUs (AMD EPYC), summing to 51 s.", "BoltzTraP2, band interpolation and Boltzmann transport, 2 runs (4 atoms, 3 bands): 4 s (161 irreducible k-points) and 4 s (399 irreducible k-points) on 4 vCPUs (Intel Xeon).", "Together these used 3.9 vCPU-minutes."]}}